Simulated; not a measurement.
{"formula": "SrTa2F11", "space_group": "Ibam", "property": "plasma frequency and Fermi velocity", "method": {"name": "r²SCAN", "program": "The DFT code and BoltzTraP2 26.3.1", "known_error": "In our tests on 28 metals, its plasma frequencies missed the measured ones by 13% in the median and were mostly too high, most of all in the magnets Fe and FeSn, at 1.7 and 2.6 times the measured."}, "notes": ["BoltzTraP2 interpolated the bands from 4291 irreducible k-points. The sums over the Fermi surface are at 300 K, without spin–orbit coupling. The plasma frequency is Drude's, unscreened. All electrons are taken to have one mean free path λ, which isn't calculated. Correlations that make electrons heavier are left out.", "These are the figures of the magnetic order that is given, and can change much with that order.", "The remaining notes are on the crystal's structure and ground state.", "Without a U, r²SCAN can turn an insulating oxide or halide with moments into a metal.", "r²SCAN can give a metal moments that are too large, or that the real one lacks, and can choose the wrong order."], "caution": "Some of these results are doubtful; see the notes after them.", "structure": {"cell": {"a": 7.664, "b": 9.99, "c": 11.226}, "sites": [["Sr", "4a", 0, 0, 0.25], ["Ta", "8j", 0.1314, 0.3202, 0], ["F", "4d", 0.5, 0, 0], ["F", "8j", 0.1358, 0.7169, 0], ["F", "16k", 0.0965, 0.1922, 0.128], ["F", "16k", 0.2445, 0.076, 0.3803]], "relaxed_in": "r²SCAN", "starting_structure": "a guess, made by putting other elements into a known structure and scaling its cell"}, "values": {"plasma_frequency_eV": 0.39, "rms_fermi_velocity_1e5_m_per_s": 1.4, "resistivity_times_mean_free_path_1e-16_ohm_m2": 475, "lowest_plasma_frequency_eV": 0.05, "highest_plasma_frequency_eV": 0.59, "resistivity_times_mean_free_path_along_best_axis_1e-16_ohm_m2": 214, "resistivity_times_mean_free_path_along_worst_axis_1e-16_ohm_m2": null, "spin_polarisation_of_current_percent": 100}, "ground_state": {"method": "r²SCAN", "program": "dft", "energy_above_hull_meV_per_atom": 59, "magnetic_order": "ferromagnetic", "kind_of_order_is_decided_in_this_method": false}, "notes_on_the_results": {"notes": ["The plasma frequency is 0.59 eV along b, 0.32 along a and 0.05 along c, with a root mean square of 0.39.", "The resistivity times λ is 214 × 10⁻¹⁶ Ω m² along b, 626 along a and 19000 along c, with a harmonic mean of 475. A product of over 999 isn't given as a value, since it is only rough, and the k-mesh's noise can make it far too low.", "The mean plasma frequency is 0.39 eV for the majority spin and 0.00 eV for the minority spin, which add in squares. In these sums the two spins have 0.04 and 0.00 states per eV and atom. With one relaxation time, the current's spin polarisation is 100%, in favour of the majority spin.", "A plasma frequency under 0.2 eV may be mostly the k-mesh's noise.", "In this method it has few carriers, whose number rests on a slight overlap of the bands, so these figures are only rough.", "The remaining notes are on the crystal's structure and ground state.", "The magnetic order is undecided, since the lowest states are too close to rank with confidence."]}, "run_times": {"this_property": ["r²SCAN single point with band energies, 12 runs (28 atoms, 256 k-points, spin-polarised): from 35 s (bands at 38 k-points) to 5.7 min (bands at 2,145 k-points) on 16 vCPUs (AMD EPYC), summing to 28 min.", "BoltzTraP2, band interpolation and Boltzmann transport, 5 runs (28 atoms, 6 bands): from 3 s (206 irreducible k-points) to 13 s (1,462 irreducible k-points) on 4 vCPUs (AMD EPYC), summing to 32 s.", "BoltzTraP2, band interpolation and Boltzmann transport (28 atoms, 6 bands, 4,291 irreducible k-points): 70 s on 32 vCPUs (AMD EPYC).", "Together these used 8.0 vCPU-hours."]}}